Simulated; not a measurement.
{"formula": "Ni8FeS8", "space_group": "Fm-3m", "property": "altermagnetism and spin splitting", "method": {"name": "r²SCAN", "program": "dft", "known_error": "Its classing of a given order agreed with a second analysis for all 137 antiferromagnets in our tests, so it is as sure as the calculated order and structure."}, "notes": ["The remaining notes are on the crystal's structure and ground state.", "r²SCAN can give a metal moments that are too large, or that the real one lacks, and can choose the wrong order."], "structure": {"cell": {"a": 9.995}, "sites": [["Ni", "32f", 0.3734, 0.3734, 0.3734], ["Fe", "4a", 0, 0, 0], ["S", "8c", 0.25, 0.25, 0.25], ["S", "24e", 0.2423, 0, 0]], "relaxed_in": "r²SCAN", "starting_structure": "a guess, made by putting other elements into another crystal's structure, and relaxing or resizing it with learned potentials"}, "values": {"is_altermagnet": false, "largest_spin_moment_within_a_sphere_μB": 3.01}, "ground_state": {"method": "r²SCAN", "program": "dft", "energy_above_hull_meV_per_atom": 20, "magnetic_order": "antiferromagnetic"}, "notes_on_the_results": {"notes": ["In the calculated order, spins are opposed in 2/3 of the Fe–Fe pairs at 7.07 Å and in none at 10.00 Å. The real crystal's pattern can be another.", "It isn't an altermagnet, since a translation takes one spin's atoms to the other's, which makes the two spins' bands the same at every k-point. None of the orders that were searched is one."]}}